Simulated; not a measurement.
{"subject": "Diffusion of Cl in place of Al, with one Al vacancy, along the Σ3 (111)[1-10] symmetric tilt boundary of IrAl (CsCl type)", "series": ["Vacancies, alone or with a guest, diffusing along the Σ3 (111)[1-10] symmetric tilt boundary of IrAl (CsCl type), in which the moving element changes", "Diffusion of Cl in place of Al, with one Al vacancy, along grain boundaries of IrAl (CsCl type), in which the boundary changes"], "method": "Plane-wave PAW r²SCAN, at a cutoff of 570 eV, with no spin–orbit coupling, zero-point energy, tunnelling or entropy. The periodic cell has 128 sites and one defect, 8.5 Å from its images. Its size is fixed, as are the atoms at its second boundary, 14.5 Å away. The perfect crystal's cell has 128 sites, and meshes that are about as dense. The perfect crystal's lowest form was also relaxed in r²SCAN in a cell of 432 sites. That changes its lowest energy by -0.37 eV in r²SCAN, and the segregation energies count from there. PBEsol and RPBE take r²SCAN's change. The perfect crystal's barriers are still the smaller cell's. A learned potential proposed the defect's forms and the hops between them, some of several atoms at once, within about 4.5 Å of the boundary. An optimiser of ours then relaxed on r²SCAN's forces the forms that might be lowest, and the forms and saddles of the lowest routes, aiming at 0.03 eV/Å, on 6 k-points and with a Gaussian smearing of 0.25 eV. Those runs had no spin. It passed by those of the host's hops that the potential, corrected by the case's DFT results, put about 0.3 eV or more under their route's top. Hops in which atoms pass from site to site in a ring round the cell, or that take an antisite about half its width from the rest of the defect, were left out. Each relaxed hop was traced from end to end, in steps that move no atom by more than about 1 Å, so a short one may have no points but its ends and its top. No frequencies were calculated. Each energy is a single point on 32 k-points, with a search for lower electronic states, extrapolated from a smearing of 0.15 eV. There the program solves a few k-points and interpolates to the rest, and the search's trials take a coarser mesh. The other methods are such single points on r²SCAN's deciding structures, on 32 k-points, scaled to their own volume of IrAl: PBEsol (390 eV, lengths × 0.9984) and RPBE (390 eV, lengths × 1.0128). Lengths, charges and moments are r²SCAN's. A route is a chain of hops that carries Cl on without end, at least partly along the named direction, and its migration barrier is its highest point over that defect's lowest form. A guest and its vacancy or extra atom travel together, within about half the cell's width, so routes on which they part are left out. Of the host's atoms only Al was sent from site to site, so forms and routes with antisites weren't sought, though any that turned up count. They could raise or lower the barrier. Each migration barrier counts from the lowest state in its own cell, so where the boundary binds the mover it can have a higher one than the crystal and still carry more.", "known_errors": "In random cases without a gap, a second search, twice as hard and on another potential, changed the easiest direction's value by 0.03 eV on average (2% of the mean value), and by over 0.1 eV in 4 of 32, and the other direction's by 0.02 eV on average (1% of the mean value), and by over 0.1 eV in 3 of 32. In tests, mostly of metals' grain boundaries, a new search in a cell of about twice the area changed the easiest direction's value by 0.15 eV on average (8% of the mean value), and by over 0.1 eV in 7 of 12, and the other direction's by 0.13 eV on average (6% of the mean value), and by over 0.1 eV in 3 of 11. One ordered boundary or interface at 0 K isn't a real one, which is more disordered and has many routes. Perfect IrAl is barely stable against vacancies, and in r²SCAN slightly unstable. ", "lab_check": "Too few measurements could be compared to pass or fail our migration barriers in conducting compounds. The mean error of r²SCAN was 1.56 eV for 3 loosely measured activation energies of guests in films of TiN (205% of their size, with all of ours too high). Such measurements disagree widely, and a film may have open gaps between its grains.", "clean_boundary": {"method": "r²SCAN", "crystal": "CsCl type", "sigma": 3, "disorientation_deg": 60.0, "energy_J_m2": 1.556, "excess_volume_A": 0.63, "work_of_separation_J_m2": 3.53, "roomiest_hole_radius_A": 2.11, "roomiest_hole_radius_in_the_bulk_A": 1.67, "repeat_in_coincidence_cells": 1, "found_by": "A search of 949 trials on interatomic potentials, ranked by the learned PET-MAD, varied the grains' slide, the boundary's number of atoms and its repeat, at the crystal's composition. r²SCAN relaxed the lowest candidates, and this is the lowest of those that ended soundly, or the simplest that ties with it."}, "in_the_perfect_crystal": [{"defect": "Cl in place of Al, with one Al vacancy", "searched": {"PET-MAD": {"starts": 22, "forms": 6, "paths": 10}, "r²SCAN": {"forms": 3, "paths": 3}}, "forms": [{"form": "A", "Cl": {"neighbours_A": {"Ir": [2.32, 2.32, 2.36, 2.37]}, "next_atom_beyond_those_A": 3.06, "Voronoi_volume_A3": 17.0, "from_the_nearest_Al_site_A": 1.06, "Bader_charge_e": -0.44}, "emptiest_Al_site_before_it_was_emptied": {"neighbours_A": {"Ir": [2.59, 2.59, 2.59, 2.59, 2.59, 2.59, 2.59, 2.59], "Al": [2.99, 2.99, 2.99, 2.99, 2.99, 2.99]}, "next_atom_beyond_those_A": 4.23, "Voronoi_volume_A3": 13.4}, "nearest_atom_to_that_site_now_A": 1.94, "Cl_to_that_A": 1.94, "over_the_lowest_form_eV": {"r²SCAN": 0.0}}, {"form": "B", "Cl": {"neighbours_A": {"Ir": [2.32, 2.32, 2.37, 2.37]}, "next_atom_beyond_those_A": 3.07, "Voronoi_volume_A3": 17.0, "from_the_nearest_Al_site_A": 1.06, "Bader_charge_e": -0.44}, "emptiest_Al_site_before_it_was_emptied": {"neighbours_A": {"Ir": [2.59, 2.59, 2.59, 2.59, 2.59, 2.59, 2.59, 2.59], "Al": [2.99, 2.99, 2.99, 2.99, 2.99, 2.99]}, "next_atom_beyond_those_A": 4.23, "Voronoi_volume_A3": 13.4}, "nearest_atom_to_that_site_now_A": 1.93, "Cl_to_that_A": 1.93, "over_the_lowest_form_eV": {"r²SCAN": 0.0}}, {"form": "C", "Cl": {"neighbours_A": {"Ir": [2.63, 2.63, 2.68, 2.69, 2.71, 2.72, 2.75, 2.76], "Al": [2.94, 2.94, 2.95, 2.96, 3.02, 3.03]}, "next_atom_beyond_those_A": 4.17, "Voronoi_volume_A3": 14.5, "from_the_nearest_Al_site_A": 0.07, "Bader_charge_e": -0.47}, "emptiest_Al_site_before_it_was_emptied": {"neighbours_A": {"Ir": [2.59, 2.59, 2.59, 2.59, 2.59, 2.59, 2.59, 2.59], "Al": [2.99, 2.99, 2.99, 2.99, 2.99, 2.99]}, "next_atom_beyond_those_A": 4.23, "Voronoi_volume_A3": 13.4}, "nearest_atom_to_that_site_now_A": 2.53, "Cl_to_that_A": 4.16, "over_the_lowest_form_eV": {"r²SCAN": 0.98}}], "main_hops": [{"hop": 1, "between_forms": ["C", "B"], "atoms_that_move_A": [["Al", 2.98], ["Cl", 1.87]], "Cl_at_the_top": {"neighbours_A": {"Ir": [2.33, 2.33, 2.52, 2.53], "Al": [2.4]}, "next_atom_beyond_those_A": 2.86, "Voronoi_volume_A3": 14.6, "Bader_charge_e": -0.55}, "top_over_its_two_ends_eV": {"r²SCAN": [1.49, 2.47]}, "top_over_the_lowest_form_eV": {"r²SCAN": 2.47}}], "lowest_route_in_any_direction": {"hops_in_a_repeat": 5, "repeat_A": 2.99, "highest_hop": 1, "migration_barrier_eV": {"r²SCAN": 2.47, "PBEsol": 2.31, "RPBE": 2.16}}}], "at_the_boundary": [{"defect": "Cl in place of Al, with one Al vacancy", "searched": {"PET-MAD": {"starts": 47, "forms": 38, "paths": 317}, "r²SCAN": {"forms": 6, "paths": 7, "further_tops_looked_at": 14}}, "forms": [{"form": "A", "Cl": {"height_A": 0.83, "neighbours_A": {"Al": [2.3], "Ir": [2.42]}, "next_atom_beyond_those_A": 2.76, "Voronoi_volume_A3": 20.3, "from_the_nearest_Al_site_A": 1.84, "Bader_charge_e": -0.74}, "emptiest_Al_site_before_it_was_emptied": {"height_A": 1.96, "neighbours_A": {"Ir": [2.53, 2.53, 2.53, 2.65, 2.65, 2.65, 2.7], "Al": [3.05, 3.05, 3.05, 3.13, 3.13, 3.13]}, "next_atom_beyond_those_A": 3.92, "Voronoi_volume_A3": 15.2}, "nearest_atom_to_that_site_now_A": 1.63, "Cl_to_that_A": 3.61, "host_atoms_well_off_their_sites": 1, "over_the_lowest_form_eV": {"r²SCAN": 0.0}}, {"form": "B", "Cl": {"height_A": 0.34, "neighbours_A": {"Ir": [2.41, 2.42, 2.72, 2.73, 2.92], "Al": [2.72]}, "next_atom_beyond_those_A": 3.4, "Voronoi_volume_A3": 20.3, "from_the_nearest_Al_site_A": 1.15, "Bader_charge_e": -0.49}, "emptiest_Al_site_before_it_was_emptied": {"height_A": 1.96, "neighbours_A": {"Ir": [2.53, 2.53, 2.53, 2.65, 2.65, 2.65, 2.7], "Al": [3.05, 3.05, 3.05, 3.13, 3.13, 3.13]}, "next_atom_beyond_those_A": 3.92, "Voronoi_volume_A3": 15.2}, "nearest_atom_to_that_site_now_A": 2.11, "Cl_to_that_A": 2.11, "over_the_lowest_form_eV": {"r²SCAN": 0.0}}, {"form": "C", "Cl": {"height_A": 0.0, "neighbours_A": {"Ir": [2.39, 2.39, 2.76, 2.76], "Al": [2.58, 2.58]}, "next_atom_beyond_those_A": 3.17, "Voronoi_volume_A3": 18.1, "from_the_nearest_Al_site_A": 0.98, "Bader_charge_e": -0.58}, "emptiest_Al_site_before_it_was_emptied": {"height_A": 0.0, "neighbours_A": {"Ir": [2.76, 2.76, 2.76, 2.76, 2.76, 2.76, 2.97, 2.97], "Al": [3.13, 3.13, 3.13, 3.13, 3.13, 3.13]}, "next_atom_beyond_those_A": 4.23, "Voronoi_volume_A3": 17.4}, "nearest_atom_to_that_site_now_A": 2.74, "Cl_to_that_A": 3.31, "over_the_lowest_form_eV": {"r²SCAN": 0.62}}, {"form": "D", "Cl": {"height_A": 0.03, "neighbours_A": {"Ir": [2.36, 2.39]}, "next_atom_beyond_those_A": 2.72, "Voronoi_volume_A3": 18.0, "from_the_nearest_Al_site_A": 0.75, "Bader_charge_e": -0.47}, "emptiest_Al_site_before_it_was_emptied": {"height_A": 1.96, "neighbours_A": {"Ir": [2.53, 2.53, 2.53, 2.65, 2.65, 2.65, 2.7], "Al": [3.05, 3.05, 3.05, 3.13, 3.13, 3.13]}, "next_atom_beyond_those_A": 3.92, "Voronoi_volume_A3": 15.2}, "nearest_atom_to_that_site_now_A": 2.45, "Cl_to_that_A": 4.75, "over_the_lowest_form_eV": {"r²SCAN": 1.12}}], "main_hops": [{"hop": 1, "between_forms": ["B", "C"], "atoms_that_move_A": [["Al", 3.08], ["Cl", 1.94]], "Cl_at_the_top": {"height_A": 0.07, "neighbours_A": {"Ir": [2.42, 2.49, 2.62, 2.72], "Al": [2.61, 2.71]}, "next_atom_beyond_those_A": 3.09, "Voronoi_volume_A3": 17.9, "Bader_charge_e": -0.55}, "top_over_its_two_ends_eV": {"r²SCAN": [1.18, 0.57]}, "top_over_the_lowest_form_eV": {"r²SCAN": 1.18}}, {"hop": 2, "between_forms": ["C", "D"], "atoms_that_move_A": [["Al", 3.02]], "Al_at_the_top": {"height_A": 0.52, "neighbours_A": {"Ir": [2.4, 2.41]}, "next_atom_beyond_those_A": 2.72, "Voronoi_volume_A3": 19.9, "Bader_charge_e": 2.03}, "top_over_its_two_ends_eV": {"r²SCAN": [0.97, 0.48]}, "top_over_the_lowest_form_eV": {"r²SCAN": 1.59}}], "lowest_route_along_[1-10]": {"hops_in_a_repeat": 9, "repeat_A": {"[1-10]": 2.12, "[11-2]": 3.67}, "highest_hop": 2, "migration_barrier_eV": {"r²SCAN": 1.59, "PBEsol": 1.5, "RPBE": 1.49}}, "lowest_route_along_[11-2]": {"hops_in_a_repeat": 9, "repeat_A": {"[1-10]": 2.12, "[11-2]": 3.67}, "highest_hop": 2, "migration_barrier_eV": {"r²SCAN": 1.59, "PBEsol": 1.5, "RPBE": 1.49}}}], "result": {"in the perfect crystal": {"migration_barrier_eV": {"r²SCAN": 2.47, "PBEsol": 2.31, "RPBE": 2.16}}, "along [1-10]": {"migration_barrier_eV": {"r²SCAN": 1.59, "PBEsol": 1.5, "RPBE": 1.49}}, "along [11-2]": {"migration_barrier_eV": {"r²SCAN": 1.59, "PBEsol": 1.5, "RPBE": 1.49}}, "with_the_segregation_energy_counted": {"about": "That difference plus the segregation energy is the change in the activation energy of the flux that this defect carries, while it's dilute and in equilibrium with the perfect crystal. A strongly bound one soon fills its sites, and then gains less. Another defect may carry more."}, "log10_rates": {"about": "The common logarithm of (kT/h) exp(−E/kT), per second, with that migration barrier as E. The prefactor is assumed, and entropies and correlation are left out, so it may be off by a few powers of ten. It's for a defect that is already there.", "at_100_C": {"easiest direction": {"r²SCAN": -8.6, "PBEsol": -7.4, "RPBE": -7.2, "spread": 1.4}, "perfect crystal": {"r²SCAN": -20.5, "PBEsol": -18.3, "RPBE": -16.3, "spread": 4.2}}, "at_400_C": {"easiest direction": {"r²SCAN": 1.2, "PBEsol": 1.9, "RPBE": 2.0, "spread": 0.8}, "perfect crystal": {"r²SCAN": -5.3, "PBEsol": -4.1, "RPBE": -3.0, "spread": 2.3}}}}, "structures": {"of": "Cl in place of Al, with one Al vacancy, at the boundary, relaxed in r²SCAN", "cell_A": [[8.4672, 0.0, 0.0], [4.2336, 7.3328, 0.0], [0.0, 0.0, 28.9184]], "boundary_at_z_A": 14.46, "symbols": "Ir Ir Ir Ir Ir Ir Ir Ir Al Al Al Al Al Al Al Al Al Al Al Al Ir Ir Ir Ir Ir Ir Ir Ir Ir Ir Ir Ir Ir Ir Ir Ir Ir Ir Ir Ir Ir Ir Ir Ir Ir Ir Ir Ir Ir Ir Ir Ir Ir Ir Ir Ir Ir Ir Ir Ir Ir Ir Ir Ir Ir Ir Ir Ir Ir Ir Ir Ir Ir Ir Ir Ir Al Al Al Al Al Al Al Al Al Al Al Al Al Al Al Al Al Al Al Al Al Al Al Al Al Al Al Al Al Al Al Al Al Al Al Al Al Al Al Al Al Al Al Al Al Al Al Al Al Al Cl", "lowest_form_A": [[3.18, 3.06, 1.29], [3.18, 3.06, 27.63], [5.29, 6.72, 1.29], [5.29, 6.72, 27.63], [7.41, 3.06, 1.29], [7.41, 3.06, 27.63], [9.53, 6.72, 1.29], [9.53, 6.72, 27.63], [3.18, 0.61, 0.0], [1.06, 1.83, 1.96], [1.06, 1.83, 26.96], [5.29, 4.28, 0.0], [3.18, 5.5, 1.96], [3.18, 5.5, 26.96], [7.41, 0.61, 0.0], [5.29, 1.83, 1.96], [5.29, 1.83, 26.96], [9.53, 4.28, 0.0], [7.41, 5.5, 1.96], [7.41, 5.5, 26.96], [3.17, 0.61, 2.97], [1.06, 1.84, 4.66], [3.17, 3.06, 6.36], [3.18, 0.62, 8.06], [1.06, 1.86, 9.81], [3.2, 3.04, 11.43], [3.31, 0.55, 13.07], [3.17, 0.55, 15.7], [3.16, 3.05, 17.34], [1.07, 1.83, 19.1], [3.18, 0.6, 20.83], [3.18, 3.05, 22.53], [1.06, 1.83, 24.25], [3.18, 0.61, 25.95], [5.29, 4.28, 2.97], [3.18, 5.51, 4.66], [5.29, 6.74, 6.38], [5.29, 4.29, 8.07], [3.17, 5.51, 9.77], [5.35, 6.73, 11.56], [5.22, 4.22, 13.12], [5.32, 4.26, 15.74], [5.29, 6.71, 17.43], [3.18, 5.48, 19.1], [5.29, 4.27, 20.83], [5.29, 6.71, 22.54], [3.18, 5.49, 24.25], [5.29, 4.28, 25.95], [7.41, 0.62, 2.97], [5.29, 1.84, 4.65], [7.41, 3.07, 6.38], [7.4, 0.62, 8.09], [5.28, 1.84, 9.73], [7.32, 3.08, 11.51], [7.33, 0.57, 13.18], [7.45, 0.63, 15.76], [7.41, 3.03, 17.44], [5.28, 1.82, 19.12], [7.41, 0.6, 20.83], [7.41, 3.05, 22.54], [5.29, 1.83, 24.26], [7.41, 0.61, 25.95], [9.52, 4.28, 2.97], [7.41, 5.5, 4.66], [9.52, 6.73, 6.37], [9.53, 4.29, 8.08], [7.43, 5.51, 9.8], [9.56, 6.68, 11.48], [7.32, 5.46, 14.12], [9.46, 4.4, 15.69], [9.54, 6.72, 17.42], [7.42, 5.49, 19.14], [9.53, 4.27, 20.83], [9.53, 6.72, 22.54], [7.41, 5.49, 24.26], [9.53, 4.27, 25.95], [3.17, 3.06, 3.79], [3.17, 0.62, 5.49], [1.05, 1.84, 7.27], [3.16, 3.07, 8.96], [3.16, 0.6, 10.63], [3.63, 2.74, 14.43], [1.08, 1.85, 16.41], [3.18, 0.61, 18.22], [3.17, 3.05, 19.92], [1.06, 1.83, 21.68], [3.18, 0.61, 23.42], [3.18, 3.05, 25.13], [5.29, 6.73, 3.79], [5.29, 4.29, 5.49], [3.18, 5.51, 7.22], [5.3, 6.74, 9.01], [5.31, 4.33, 10.66], [3.23, 5.52, 12.34], [5.18, 6.78, 14.38], [3.17, 5.48, 16.35], [5.28, 4.27, 18.24], [5.29, 6.71, 19.95], [3.18, 5.49, 21.68], [5.29, 4.27, 23.42], [5.29, 6.72, 25.13], [7.41, 3.06, 3.79], [7.41, 0.62, 5.5], [5.3, 1.84, 7.21], [7.42, 3.07, 8.99], [7.47, 0.64, 10.71], [5.29, 1.81, 12.37], [7.2, 2.88, 14.42], [5.3, 1.8, 16.49], [7.42, 0.6, 18.26], [7.42, 3.05, 19.95], [5.29, 1.83, 21.69], [7.41, 0.6, 23.43], [7.41, 3.05, 25.13], [9.52, 6.72, 3.79], [9.52, 4.28, 5.5], [7.41, 5.51, 7.26], [9.52, 6.72, 8.98], [9.47, 4.26, 10.77], [9.59, 6.82, 14.39], [7.4, 5.48, 16.57], [9.53, 4.26, 18.19], [9.53, 6.71, 19.95], [7.41, 5.49, 21.7], [9.53, 4.27, 23.42], [9.53, 6.72, 25.13], [1.54, 3.27, 13.63]], "top_of_the_easiest_route_A": [[3.18, 3.06, 1.29], [3.18, 3.06, 27.63], [5.29, 6.72, 1.29], [5.29, 6.72, 27.63], [7.41, 3.06, 1.29], [7.41, 3.06, 27.63], [9.53, 6.72, 1.29], [9.53, 6.72, 27.63], [3.18, 0.61, 0.0], [1.06, 1.83, 1.96], [1.06, 1.83, 26.96], [5.29, 4.28, 0.0], [3.18, 5.5, 1.96], [3.18, 5.5, 26.96], [7.41, 0.61, 0.0], [5.29, 1.83, 1.96], [5.29, 1.83, 26.96], [9.53, 4.28, 0.0], [7.41, 5.5, 1.96], [7.41, 5.5, 26.96], [3.18, 0.61, 2.97], [1.06, 1.83, 4.66], [3.18, 3.06, 6.37], [3.18, 0.61, 8.08], [1.06, 1.84, 9.79], [3.18, 3.04, 11.46], [3.19, 0.53, 13.24], [3.23, 0.72, 15.74], [3.17, 3.05, 17.51], [1.06, 1.83, 19.14], [3.18, 0.62, 20.85], [3.18, 3.06, 22.56], [1.06, 1.84, 24.26], [3.18, 0.61, 25.95], [5.29, 4.28, 2.97], [3.18, 5.5, 4.66], [5.29, 6.72, 6.37], [5.3, 4.28, 8.07], [3.18, 5.5, 9.78], [5.28, 6.74, 11.48], [5.38, 4.24, 13.14], [5.27, 4.11, 15.86], [5.28, 6.75, 17.39], [3.18, 5.51, 19.15], [5.29, 4.28, 20.86], [5.29, 6.72, 22.55], [3.18, 5.5, 24.27], [5.29, 4.28, 25.96], [7.41, 0.61, 2.97], [5.29, 1.83, 4.66], [7.41, 3.05, 6.37], [7.41, 0.61, 8.07], [5.3, 1.83, 9.8], [7.43, 3.04, 11.49], [7.37, 0.62, 13.19], [7.4, 0.6, 15.69], [7.42, 3.07, 17.42], [5.29, 1.84, 19.15], [7.41, 0.61, 20.84], [7.41, 3.06, 22.55], [5.29, 1.83, 24.27], [7.41, 0.61, 25.95], [9.53, 4.28, 2.97], [7.41, 5.5, 4.66], [9.53, 6.72, 6.37], [9.53, 4.28, 8.07], [7.41, 5.5, 9.78], [9.53, 6.71, 11.46], [9.45, 4.32, 13.19], [9.38, 4.35, 15.78], [9.52, 6.71, 17.45], [7.41, 5.5, 19.14], [9.53, 4.28, 20.85], [9.52, 6.72, 22.55], [7.41, 5.5, 24.26], [9.52, 4.28, 25.96], [3.18, 3.06, 3.78], [3.18, 0.61, 5.49], [1.06, 1.83, 7.23], [3.18, 3.05, 8.96], [3.17, 0.61, 10.69], [1.08, 1.81, 12.58], [1.07, 1.87, 16.4], [3.17, 0.57, 18.24], [3.17, 3.06, 19.97], [1.06, 1.83, 21.69], [3.18, 0.61, 23.43], [3.18, 3.06, 25.14], [5.29, 6.72, 3.78], [5.29, 4.28, 5.49], [3.18, 5.5, 7.22], [5.29, 6.72, 8.97], [5.3, 4.28, 10.66], [3.18, 5.54, 12.42], [3.16, 5.51, 16.54], [5.33, 4.31, 18.29], [5.3, 6.73, 19.93], [3.18, 5.51, 21.7], [5.29, 4.28, 23.44], [5.29, 6.72, 25.13], [7.41, 3.06, 3.78], [7.41, 0.61, 5.49], [5.29, 1.83, 7.23], [7.41, 3.05, 8.97], [7.41, 0.62, 10.67], [5.27, 1.8, 12.52], [7.39, 3.05, 14.53], [5.36, 1.75, 16.51], [7.41, 0.63, 18.22], [7.41, 3.06, 19.94], [5.3, 1.83, 21.7], [7.41, 0.61, 23.43], [7.41, 3.06, 25.13], [9.53, 6.72, 3.78], [9.53, 4.28, 5.49], [7.41, 5.5, 7.22], [9.53, 6.72, 8.95], [9.53, 4.27, 10.67], [7.42, 5.5, 12.39], [9.54, 6.75, 14.52], [6.44, 6.01, 14.98], [9.5, 4.28, 18.25], [9.52, 6.73, 19.96], [7.41, 5.5, 21.67], [9.52, 4.28, 23.43], [9.52, 6.72, 25.14], [3.41, 3.87, 14.45]]}, "run_times": ["search for forms and paths on the learned potential PET-MAD (127 atoms): 2,251 s on 16 vCPUs (AMD EPYC).", "r²SCAN relaxations of forms, paths and saddles in the DFT code, 28 runs (127 atoms): 185 to 7,569 s each on 8 vCPUs (AMD EPYC, Intel Xeon).", "search for forms and paths on the learned potential PET-MAD, 15 runs (127 atoms): 3 to 959 s each on 8 vCPUs (AMD EPYC, Intel Xeon).", "r²SCAN single point, with a search for lower electronic states, in the DFT code, 13 runs (127 to 432 atoms): 36 to 101 s each on one H100.", "PBEsol stresses of the perfect crystal, for its lattice, in the DFT code (2 atoms): 8 s on 16 vCPUs (AMD EPYC).", "PBEsol single point, with a search for lower electronic states, in the DFT code, 6 runs (127 atoms): 19 to 25 s each on one H100.", "RPBE stresses of the perfect crystal, for its lattice, in the DFT code (2 atoms): 8 s on 16 vCPUs (AMD EPYC).", "RPBE single point, with a search for lower electronic states, in the DFT code, 6 runs (127 atoms): 19 to 30 s each on one H100.", "r²SCAN single point, with a search for lower electronic states, in the DFT code (128 atoms): 44 s on one H200.", "PBEsol single point, with a search for lower electronic states, in the DFT code, 2 runs (128 atoms): 88 to 211 s each on 16 vCPUs (AMD EPYC, Intel Xeon).", "RPBE single point, with a search for lower electronic states, in the DFT code, 2 runs (128 atoms): 63 to 185 s each on 16 vCPUs (AMD EPYC, AMD EPYC 9R45).", "r²SCAN single point, with a search for lower electronic states, in the DFT code (128 atoms): 322 s on 16 vCPUs (AMD EPYC).", "r²SCAN relaxation (127 atoms): 564 s on 8 vCPUs (Intel Xeon).", "r²SCAN relaxation (431 atoms): 40 s on one H100."]}